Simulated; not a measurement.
{"formula": "HfTcSn", "space_group": "I4/mmm", "property": "plasma frequency and Fermi velocity", "method": {"name": "r²SCAN", "program": "The DFT code and BoltzTraP2 26.3.1", "known_error": "In our tests on 28 metals, its plasma frequencies missed the measured ones by 13% in the median and were mostly too high, most of all in the magnets Fe and FeSn, at 1.7 and 2.6 times the measured."}, "notes": ["BoltzTraP2 interpolated the bands from 7463 irreducible k-points. The sums over the Fermi surface are at 300 K, without spin–orbit coupling. The plasma frequency is Drude's, unscreened. All electrons are taken to have one mean free path λ, which isn't calculated. Correlations that make electrons heavier are left out."], "values": {"plasma_frequency_eV": 2.18, "rms_fermi_velocity_1e5_m_per_s": 2.99, "resistivity_times_mean_free_path_1e-16_ohm_m2": 35.3, "lowest_plasma_frequency_eV": 1.05, "highest_plasma_frequency_eV": 2.57, "resistivity_times_mean_free_path_along_best_axis_1e-16_ohm_m2": 26.4, "resistivity_times_mean_free_path_along_worst_axis_1e-16_ohm_m2": 108}, "structure": {"cell": {"a": 4.336, "c": 13.133}, "sites": [["Hf", "4e", 0, 0, 0.1288], ["Tc", "4c", 0, 0.5, 0], ["Sn", "4e", 0, 0, 0.3645]], "relaxed_in": "r²SCAN", "starting_structure": "a guess, made by putting other elements into another crystal's structure, and relaxing or resizing it with learned potentials"}, "ground_state": {"method": "r²SCAN", "program": "dft", "energy_above_hull_meV_per_atom": 0, "magnetic_order": "none"}, "notes_on_the_results": {"notes": ["The plasma frequency is 2.57 eV in the ab plane and 1.05 along c, with a root mean square of 2.18. On their own k-mesh, these sums have 0.42 states per eV and atom at the Fermi level.", "The resistivity times λ is 26.4 × 10⁻¹⁶ Ω m² in the ab plane and 108 along c, with a harmonic mean of 35.3."]}, "run_times": {"this_property": ["r²SCAN single point with band energies, 2 runs (6 atoms, 400 k-points): 14 s (bands at 161 k-points) and 19 s (bands at 65 k-points) on 4 vCPUs (Intel Xeon).", "r²SCAN single point with band energies, 13 runs (6 atoms, 400 k-points): from 8 s (bands at 320 k-points) to 34 s (bands at 1,866 k-points) on 16 vCPUs, summing to 3.6 min.", "BoltzTraP2, band interpolation and Boltzmann transport, 5 runs (6 atoms, 4 bands): from 4 s (65 irreducible k-points) to 59 s (2,616 irreducible k-points) on 4 vCPUs (AMD EPYC), summing to 82 s.", "BoltzTraP2, band interpolation and Boltzmann transport (6 atoms, 4 bands, 7,463 irreducible k-points): 4.6 min on 32 vCPUs (AMD EPYC).", "Together these used 3.6 vCPU-hours."]}}